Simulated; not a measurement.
{"series": "Defects on a site of Ga in zinc-blende GaAs, at the charge 0", "what_changes": "the guest", "about": "These values are gathered from the members' own records, and the series may have further members that aren't given here. A pair of members is compared in the methods that have both. The methods disagree on it if two put it in opposite orders, each by more than any stated margin, and it's otherwise too close to tell if one is within that margin. Signs are counted likewise. A percentage is null where the mean size is within the margin. Agreement between methods doesn't show that they're right.", "quantities": [{"quantity": "the relaxation volume, in Å³", "methods_and_checks": ["Plane-wave PAW DFT, from supercells' stresses, with each method on its own lattice. Against measurements, and as a share of their mean size, HSE06 missed the volumes of 12 dopants in Si, Ge, GaAs and diamond by 20% on average, the pressure shifts of 16 levels in Si, Ge, GaAs and InP by 19%, and the traceless dipoles of 6 defects in Si and diamond by 26%, with every clear sign right. Most of those levels' shifts are largely the band's own. No other host was checked, and so no oxide or nitride."], "members": [{"member": "Ag on a site of Ga", "HSE06": 5.7, "DD-r²SCAN": 5.4, "r²SCAN": 5.1}, {"member": "As on a site of Ga", "HSE06": 10.9, "DD-r²SCAN": 11.2, "r²SCAN": 11.5}, {"member": "Au on a site of Ga", "HSE06": 4.0, "DD-r²SCAN": 4.0, "r²SCAN": 4.0}, {"member": "B on a site of Ga", "HSE06": -22.7, "DD-r²SCAN": -21.4, "r²SCAN": -21.5}, {"member": "Bi on a site of Ga", "HSE06": 23.6, "DD-r²SCAN": 23.8, "r²SCAN": 24.1}, {"member": "Cr on a site of Ga", "HSE06": 1.2, "DD-r²SCAN": 1.2, "r²SCAN": 0.6}, {"member": "Cu on a site of Ga", "HSE06": -4.5, "DD-r²SCAN": -5.0, "r²SCAN": -5.4}, {"member": "Fe on a site of Ga", "HSE06": -0.1, "DD-r²SCAN": -0.2, "r²SCAN": -0.8}, {"member": "Hf on a site of Ga", "HSE06": 12.5, "DD-r²SCAN": 12.6, "r²SCAN": 12.4}, {"member": "Ir on a site of Ga", "HSE06": -2.6, "DD-r²SCAN": -2.0, "r²SCAN": -1.9}, {"member": "Mn on a site of Ga", "HSE06": 4.2, "DD-r²SCAN": 3.5, "r²SCAN": 2.2}, {"member": "Mo on a site of Ga", "HSE06": 2.5, "DD-r²SCAN": 3.1, "r²SCAN": 3.0}, {"member": "Na on a site of Ga", "HSE06": 14.3, "DD-r²SCAN": 13.9, "r²SCAN": 13.7}, {"member": "Nb on a site of Ga", "HSE06": 8.2, "DD-r²SCAN": 8.7, "r²SCAN": 8.5}, {"member": "Ni on a site of Ga", "HSE06": -5.2, "DD-r²SCAN": -6.3, "r²SCAN": -7.0}, {"member": "Os on a site of Ga", "HSE06": -2.8, "DD-r²SCAN": -2.1, "r²SCAN": -2.0}, {"member": "P on a site of Ga", "note": "The search met a lower arrangement of the same atoms, as another defect or with the host rebuilt, so this one is only metastable.", "HSE06": -1.0, "DD-r²SCAN": 0.0, "r²SCAN": 0.2}, {"member": "Pd on a site of Ga", "HSE06": 0.1, "DD-r²SCAN": 0.4, "r²SCAN": 0.4}, {"member": "Pt on a site of Ga", "HSE06": -0.3, "DD-r²SCAN": 0.1, "r²SCAN": 0.2}, {"member": "Re on a site of Ga", "HSE06": -1.2, "DD-r²SCAN": -0.6, "r²SCAN": -0.6}, {"member": "Rh on a site of Ga", "HSE06": -3.0, "DD-r²SCAN": -2.3, "r²SCAN": -2.3}, {"member": "Ru on a site of Ga", "HSE06": -3.8, "DD-r²SCAN": -3.0, "r²SCAN": -3.0}, {"member": "Sb on a site of Ga", "HSE06": 21.1, "DD-r²SCAN": 21.3, "r²SCAN": 21.8}, {"member": "Sc on a site of Ga", "HSE06": 11.8, "DD-r²SCAN": 12.0, "r²SCAN": 12.0}, {"member": "Ta on a site of Ga", "HSE06": 7.8, "DD-r²SCAN": 8.1, "r²SCAN": 7.9}, {"member": "Tc on a site of Ga", "HSE06": -2.2, "DD-r²SCAN": -1.6, "r²SCAN": -1.6}, {"member": "Ti on a site of Ga", "HSE06": 6.1, "DD-r²SCAN": 6.2, "r²SCAN": 5.9}, {"member": "W on a site of Ga", "HSE06": 3.0, "DD-r²SCAN": 3.5, "r²SCAN": 3.4}, {"member": "Y on a site of Ga", "HSE06": 20.9, "DD-r²SCAN": 21.1, "r²SCAN": 21.1}, {"member": "Zr on a site of Ga", "HSE06": 13.8, "DD-r²SCAN": 14.2, "r²SCAN": 14.1}, {"member": "vanadium on a site of Ga", "HSE06": 2.1, "DD-r²SCAN": 2.3, "r²SCAN": 1.8}], "agreement": {"margin": 0.7, "all methods": {"on_each_member's_sign": {"agree": 25, "disagree": 0, "too_close_to_tell": 6}, "on_each_pair's_order": {"agree": 431, "disagree": 3, "too_close_to_tell": 31}}, "DD-r²SCAN against HSE06": {"on_each_member's_sign": {"agree": 26, "disagree": 0, "too_close_to_tell": 5}, "on_each_pair's_order": {"agree": 436, "disagree": 0, "too_close_to_tell": 29}, "mean_difference": 0.248, "mean_absolute_difference_as_percent_of_the_mean_size": 6.2, "mean_absolute_difference_in_changes_between_members_as_percent_of_their_mean_size": 5.4}, "r²SCAN against HSE06": {"on_each_member's_sign": {"agree": 25, "disagree": 0, "too_close_to_tell": 6}, "on_each_pair's_order": {"agree": 432, "disagree": 3, "too_close_to_tell": 30}, "mean_difference": 0.11, "mean_absolute_difference_as_percent_of_the_mean_size": 8.5, "mean_absolute_difference_in_changes_between_members_as_percent_of_their_mean_size": 8.1}}}]}